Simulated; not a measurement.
{"series": "Ordered monolayers: R = pentafluorophenyl; bare Al(111); 2.90 molecules per nm²", "what_changes": "the head", "about": "These values are gathered from the members' own records, and the series may have further members that aren't given here. A pair of members is compared in the methods that have both. The methods disagree on it if two put it in opposite orders, each by more than any stated margin, and it's otherwise too close to tell if one is within that margin. Signs are counted likewise. A percentage is null where the mean size is within the margin. Agreement between methods doesn't show that they're right.", "quantities": [{"quantity": "the energy of the equation, per molecule, in eV", "methods_and_checks": ["Plane-wave PAW DFT in VASP 6.6.1, at 0 K with no vibrations. rev-vdW-DF2 relaxed the structures, and r²SCAN+rVV10, optB88-vdW and BEEF-vdW are single points on those. This slab is thin: in single points with six more planes, three layers bound 0.05 to 0.14 eV (3 to 4%) more weakly, and their changes of work function were up to 0.1 eV (8%) more negative. These calculations missed our marks against measured monolayers, as their changes of work function are off by 69 to 87%, mostly too negative, and their energies are unchecked. A second, harder search of 55 random layers found a packing over 0.1 eV lower for 3 of them, by up to 0.3 eV (16%). It moved their changes of work function, which depend strongly on the packing, by about 0.14 eV (12%) on average, and by up to 1.6 eV."], "members": [{"member": "R–COOH → RCOO* + ½ H₂", "rev-vdW-DF2": -2.13, "r²SCAN+rVV10": -2.09, "optB88-vdW": -2.42, "BEEF-vdW": -2.01}, {"member": "R–PO(OH)₂ → RPO₃H* + ½ H₂", "rev-vdW-DF2": -2.7, "r²SCAN+rVV10": -2.69, "optB88-vdW": -3.04, "BEEF-vdW": -2.52}, {"member": "R–SH → RS* + ½ H₂", "rev-vdW-DF2": -1.51, "r²SCAN+rVV10": -1.46, "optB88-vdW": -1.71, "BEEF-vdW": -1.34}], "agreement": {"margin": 0.1, "all methods": {"on_each_member's_sign": {"agree": 3, "disagree": 0}, "on_each_pair's_order": {"agree": 3, "disagree": 0}}, "r²SCAN+rVV10 against rev-vdW-DF2": {"on_each_member's_sign": {"agree": 3, "disagree": 0}, "on_each_pair's_order": {"agree": 3, "disagree": 0}, "mean_difference": 0.0333, "mean_absolute_difference_as_percent_of_the_mean_size": 1.6, "mean_absolute_difference_in_changes_between_members_as_percent_of_their_mean_size": 3.4}, "optB88-vdW against rev-vdW-DF2": {"on_each_member's_sign": {"agree": 3, "disagree": 0}, "on_each_pair's_order": {"agree": 3, "disagree": 0}, "mean_difference": -0.277, "mean_absolute_difference_as_percent_of_the_mean_size": 13.1, "mean_absolute_difference_in_changes_between_members_as_percent_of_their_mean_size": 11.8}, "BEEF-vdW against rev-vdW-DF2": {"on_each_member's_sign": {"agree": 3, "disagree": 0}, "on_each_pair's_order": {"agree": 3, "disagree": 0}, "mean_difference": 0.157, "mean_absolute_difference_as_percent_of_the_mean_size": 7.4, "mean_absolute_difference_in_changes_between_members_as_percent_of_their_mean_size": 5.0}}}, {"quantity": "the change of work function, in eV", "methods_and_checks": ["Plane-wave PAW DFT in VASP 6.6.1, at 0 K with no vibrations. rev-vdW-DF2 relaxed the structures, and r²SCAN+rVV10, optB88-vdW and BEEF-vdW are single points on those. This slab is thin: in single points with six more planes, three layers bound 0.05 to 0.14 eV (3 to 4%) more weakly, and their changes of work function were up to 0.1 eV (8%) more negative. These calculations missed our marks against measured monolayers, as their changes of work function are off by 69 to 87%, mostly too negative, and their energies are unchecked. A second, harder search of 55 random layers found a packing over 0.1 eV lower for 3 of them, by up to 0.3 eV (16%). It moved their changes of work function, which depend strongly on the packing, by about 0.14 eV (12%) on average, and by up to 1.6 eV."], "members": [{"member": "R–COOH → RCOO* + ½ H₂", "rev-vdW-DF2": 0.04, "r²SCAN+rVV10": -0.16, "optB88-vdW": 0.11, "BEEF-vdW": 0.13}, {"member": "R–PO(OH)₂ → RPO₃H* + ½ H₂", "rev-vdW-DF2": -0.34, "r²SCAN+rVV10": -0.46, "optB88-vdW": -0.3, "BEEF-vdW": -0.26}, {"member": "R–SH → RS* + ½ H₂", "rev-vdW-DF2": 0.63, "r²SCAN+rVV10": 0.54, "optB88-vdW": 0.7, "BEEF-vdW": 0.73}], "agreement": {"margin": 0.3, "all methods": {"on_each_member's_sign": {"agree": 1, "disagree": 0, "too_close_to_tell": 2}, "on_each_pair's_order": {"agree": 2, "disagree": 0, "too_close_to_tell": 1}}, "r²SCAN+rVV10 against rev-vdW-DF2": {"on_each_member's_sign": {"agree": 2, "disagree": 0, "too_close_to_tell": 1}, "on_each_pair's_order": {"agree": 2, "disagree": 0, "too_close_to_tell": 1}, "mean_difference": -0.137, "mean_absolute_difference_as_percent_of_the_mean_size": 40.6, "mean_absolute_difference_in_changes_between_members_as_percent_of_their_mean_size": 11.3}, "optB88-vdW against rev-vdW-DF2": {"on_each_member's_sign": {"agree": 1, "disagree": 0, "too_close_to_tell": 2}, "on_each_pair's_order": {"agree": 3, "disagree": 0}, "mean_difference": 0.06, "mean_absolute_difference_as_percent_of_the_mean_size": 17.8, "mean_absolute_difference_in_changes_between_members_as_percent_of_their_mean_size": 3.1}, "BEEF-vdW against rev-vdW-DF2": {"on_each_member's_sign": {"agree": 1, "disagree": 0, "too_close_to_tell": 2}, "on_each_pair's_order": {"agree": 3, "disagree": 0}, "mean_difference": 0.09, "mean_absolute_difference_as_percent_of_the_mean_size": 26.7, "mean_absolute_difference_in_changes_between_members_as_percent_of_their_mean_size": 2.1}}}]}